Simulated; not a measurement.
{"material": "Pnma CaMnO₃(001) on R-3m CaCN₂(01-12)", "family": "junctions of semiconductors and insulators", "design": {"substrate": "CaCN2", "film": "CaMnO3", "fit": 1}, "method": "One abrupt interface between two stoichiometric slabs in vacuum, at 0 K, with the film strained to the substrate. Indices are on the axes of each space group's standard setting. Each crystal was relaxed beforehand in r²SCAN+rVV10 in VASP. The learned potential PET-MAD ranked its faces and endings, and with D3 chose the arrangement, and but for magnetic metals and some other magnets set the film's thinning and inner displacements and each slab's far face, which DFT holds as they are. r²SCAN+rVV10 in our DFT code (PAW, 480 eV, dipole correction) relaxed up to 6 Å on each side of the interface, and the same atoms of each slab alone, for up to three pairs of endings. The values are those of the pair with the highest work of separation less the cost of its two cuts, which is the potential's less what the bare slabs gain in DFT. Band edges are those of the unstrained bulk crystals in HSE06, plus any spin–orbit shift from r²SCAN in VASP, lined up by the atoms' potentials in each slab's middle, and followed to the interface along any field there.", "check_against_measurements": {"summary": "The valence offsets were compared with published measurements on 103 pairs, whatever face was measured, and the conduction offsets on 40, many of them derived from measured gaps. They were 0.91 and 0.93 eV off (root mean square). Half of the valence offsets were within 0.38 eV, but 19 missed by over 1 eV, and the worst by 3.9 eV. Sorted afterwards, those with a face that is said to be made neutral by a partly filled plane, or with a warning of a field, did no better than predicting no change, and those with a gap of over 6 eV were about 1.2 eV off. The work and the dipole are unchecked. About a fifth of the library was added after this comparison: most of its magnets, ordered alloys and semimetals, every crystal of over 24 atoms, and those with Pr, Nd or a noble gas.", "properties": {"valence offset": {"bar": "missed, with a mean error in a change of 0.92 eV, against a bar of 0.35 and 1.76 for predicting no change", "least_change_taken_as_resolved": "0.95 eV"}, "conduction offset": {"bar": "missed, with a mean error in a change of 0.70 eV, against a bar of 0.35 and 1.42 for predicting no change", "least_change_taken_as_resolved": "0.95 eV"}}}, "known_limit": "Our DFT code often warns that a k-mesh, which is shifted off Γ, lacks the crystal's symmetry. For 107 bulk crystals with that warning, the HSE06 gaps were within 0.1 eV of VASP's. Its effect on the slabs is untested.", "warnings": ["Real CaMnO₃ has another antiferromagnetic order than this one.", "HSE06 can miss a magnet's gap by over 1 eV. It makes those of iron(III)'s and chromium(III)'s oxides too wide, and those of manganese(II)'s compounds too narrow.", "Nothing tests how far the two crystals would react in time, or whether this interface could be grown. Other faces, endings or oxygen contents can give very different values."], "substrate": {"formula": "CaCN2", "space_group": "R-3m", "lattice_lengths_A": [3.667, 3.667, 14.834], "face": "(01-12)", "cells_in_the_ending": 1, "outer_planes_before_relaxing": "N, CaC at 0.5 Å, N at 1.0 Å, N at 2.9 Å", "on_the_relaxed_bare_face": "each element's outermost atom lies at a depth of 0.0 Å for N, 0.4 Å for C and 0.4 Å for Ca", "hse06_gap_eV": 4.85, "r2scan_rvv10_gap_without_spin_orbit_coupling_eV": 3.92, "spin_orbit_coupling_included": false, "bare_ionisation_energy_eV": 5.4, "bare_electron_affinity_eV": 0.55}, "film": {"formula": "CaMnO3", "space_group": "Pnma", "lattice_lengths_A": [5.281, 7.41, 5.243], "face": "(001)", "cells_in_the_ending": 1, "outer_planes_before_relaxing": "O₂, O at 0.7 Å, Ca₂Mn₂ at 1.1 Å, O at 1.5 Å", "on_the_relaxed_bare_face": "each element's outermost atom lies at a depth of 0.0 Å for O, 0.8 Å for Ca and 1.0 Å for Mn", "space_group_note": "The group is that without the spins. The cell was relaxed in a magnetic order of lower symmetry.", "note": "The lattice lengths are the unstrained crystal's, and the bare levels the strained film's.", "hse06_gap_eV": 1.91, "r2scan_rvv10_gap_without_spin_orbit_coupling_eV": 1.12, "spin_orbit_coupling_included": false, "bare_ionisation_energy_eV": 7.29, "bare_electron_affinity_eV": 5.38}, "fit": "1 cell of CaMnO₃(001) on 2 of CaCN₂(01-12), with [100] along [01-1-1], in 39.4 Å² and 146 atoms; the film is strained by +1.9% and −1.0% in the plane and +0.1% along its normal", "values": {"valence_offset_eV": -1.51, "conduction_offset_eV": -4.46, "work_of_separation_J_per_m2": 1.27, "shortest_distance_across_A": 2.28, "interface_dipole_eV": 0.37, "alignment": "staggered (type II), with the lower conduction edge in CaMnO₃ and the higher valence edge in CaCN₂"}, "standard_errors": {}, "definitions": {"valence_offset_eV": "The film's valence edge less the substrate's.", "conduction_offset_eV": "The film's conduction edge less the substrate's.", "work_of_separation_J_per_m2": "The energy to part the interface into two relaxed slabs, with the film still strained.", "shortest_distance_across_A": "The shortest distance between an atom of the substrate and one of the film.", "interface_dipole_eV": "How far joining raises the film's levels against the substrate's, from where a common vacuum level puts them."}, "search": ["the learned potential PET-MAD, with D3's dispersion, relaxed 32 placings, and has a work of separation of 1.41 J/m² for this one", "CaCN₂ ends, before relaxing and in one cell of its face, in N, CaC at 0.5 Å, N at 1.0 Å, N at 2.9 Å", "CaMnO₃ ends, before relaxing and in one cell of its face, in O₂, O at 0.7 Å, Ca₂Mn₂ at 1.1 Å, O at 1.5 Å", "the potential has no spin, and was given Ge in place of Mn"], "other_endings": [], "bonding": "shortest distance across 2.28 Å (O–Ca, the film's atom first); contacts within 1.17 times their covalent radii and 0.7 Å of both atoms' shortest: O–Ca 5.1 per nm² at 2.28 Å, Ca–N 5.1 per nm² at 2.47–2.54 Å", "magnetism": ["bulk CaMnO₃ is antiferromagnetic, with 2.7 µB on Mn, which came lowest from 4 collinear starts in VASP's r²SCAN before it was relaxed, by 2 meV for each magnetic atom; longer and non-collinear orders weren't tried, and the real crystal's may differ", "in our DFT code's spheres, which differ from VASP's, its magnetic atoms nearest the interface have 2.3 µB on Mn, against 2.2 µB on Mn at the bare face; inside the slab they have 2.4 µB on Mn", "CaMnO₃'s cells are counted as magnetic ones, and its slab's moments needn't cancel", "with spins started as in the bulk, the joined cell has 0.0 µB, and its parts 0.0"], "moments_of_the_structures_atoms_bohr_magnetons": [-0.0, -0.0, -0.0, -0.0, 0.0, -0.0, 0.0, 0.0, -0.0, 0.0, -0.0, -0.0, -0.0, -0.0, 0.0, 0.0, 0.0, -0.0, -0.0, 0.0, -0.0, 0.0, 0.0, 0.0, 0.0, 0.0, -0.0, 0.0, 0.0, -0.0, -0.0, -0.0, 0.0, -0.0, 0.0, -0.0, 0.0, 0.0, -0.0, 0.0, 0.0, -0.0, -0.0, -0.0, 0.0, 0.0, -0.0, 0.0, 0.0, 0.0, -0.0, -0.0, 0.0, -0.0, -0.0, 0.0, -0.08, 0.08, -0.0, 0.0, 2.28, -2.29, -0.0, -0.0, -0.04, 0.04, -0.02, 0.03, -0.0, -0.0, 2.46, -2.46, 0.0, 0.0, -0.04, 0.04, -0.04, 0.04, -0.0, -0.0, 2.43, -2.42, 0.0, -0.0, -0.04, 0.04, -0.04, 0.03, -0.0, -0.0, 2.43, -2.42, -0.0, -0.0, -0.04, 0.03, -0.04, 0.04, -0.0, -0.0, 2.43, -2.42, -0.0, -0.0, -0.04, 0.04, -0.04, 0.03, -0.0, -0.0, 2.43, -2.42, -0.0, -0.0, -0.04, 0.03, -0.05, 0.04, -0.0, 0.0, 2.43, -2.42, -0.0, -0.0, -0.04, 0.04, -0.04, 0.04, -0.0, 0.0, 2.44, -2.44, -0.0, -0.0, -0.02, 0.02, -0.04, 0.03, 0.0, -0.0, 2.27, -2.27, 0.0, 0.0, -0.06, 0.06], "structure": {"cell_A": [[0.0, 5.379, 0.0], [-7.334, 0.0, 0.0], [0.0, 0.0, 57.6]], "symbols": "N Ca C N N Ca C N N Ca C N N Ca C N N Ca C N N Ca C N N Ca C N N Ca C N N Ca C N N Ca C N N Ca C N N Ca C N N Ca C N N Ca C N O O O Ca Mn Mn Ca O O O O O O Ca Mn Mn Ca O O O O O O Ca Mn Mn Ca O O O O O O Ca Mn Mn Ca O O O O O O Ca Mn Mn Ca O O O O O O Ca Mn Mn Ca O O O O O O Ca Mn Mn Ca O O O O O O Ca Mn Mn Ca O O O O O O Ca Mn Mn Ca O O O", "substrate_atoms": 56, "positions_from_the_learned_potential_A": [[-1.83, 1.68, 7.21], [-3.66, 3.15, 7.65], [-1.83, 0.52, 7.57], [-1.83, 4.72, 7.97], [-3.67, 2.97, 10.05], [-1.83, 4.52, 10.47], [-3.67, 1.83, 10.51], [-7.33, 0.7, 10.97], [-1.83, 4.2, 12.93], [-3.67, 0.38, 13.42], [-1.83, 3.07, 13.42], [-1.83, 1.94, 13.9], [-3.67, 0.07, 15.85], [-1.83, 1.63, 16.34], [-3.67, 4.32, 16.34], [-0.0, 3.19, 16.82], [-1.83, 1.32, 18.77], [-3.67, 2.88, 19.26], [-1.83, 0.19, 19.26], [-1.83, 4.44, 19.74], [-3.67, 2.55, 21.69], [-1.83, 4.11, 22.2], [-3.67, 1.42, 22.18], [-7.33, 0.3, 22.67], [-1.84, 3.77, 24.65], [-3.69, 5.36, 25.13], [-1.83, 2.65, 25.15], [-1.83, 1.52, 25.63], [-5.5, 1.68, 7.21], [-7.33, 3.15, 7.65], [-5.5, 0.52, 7.57], [-5.5, 4.72, 7.97], [-0.0, 2.97, 10.05], [-5.5, 4.52, 10.47], [-7.33, 1.83, 10.51], [-3.67, 0.7, 10.97], [-5.5, 4.2, 12.93], [0.0, 0.38, 13.42], [-5.5, 3.07, 13.42], [-5.5, 1.94, 13.9], [-7.33, 0.07, 15.85], [-5.5, 1.63, 16.34], [0.0, 4.32, 16.34], [-3.67, 3.19, 16.82], [-5.5, 1.32, 18.77], [0.0, 2.88, 19.26], [-5.5, 0.19, 19.26], [-5.5, 4.44, 19.74], [-0.0, 2.55, 21.69], [-5.5, 4.1, 22.19], [-7.33, 1.42, 22.18], [-3.67, 0.3, 22.68], [-5.5, 3.8, 24.62], [-7.31, 5.36, 25.13], [-5.5, 2.71, 25.19], [-5.5, 1.62, 25.76], [-0.09, 2.16, 50.39], [-3.58, 2.17, 50.39], [-5.5, 3.96, 49.88], [-1.83, 0.95, 49.55], [-3.73, 3.55, 49.32], [-7.27, 3.54, 49.32], [-5.5, 0.99, 49.81], [-1.83, 3.98, 49.24], [-7.09, 5.29, 48.38], [-3.91, 5.28, 48.38], [-7.07, 2.64, 47.76], [-3.93, 2.64, 47.76], [-1.83, 1.15, 47.2], [-5.5, 3.98, 46.77], [-3.67, 1.03, 46.81], [-7.33, 1.03, 46.81], [-1.83, 3.55, 46.76], [-5.5, 0.92, 46.42], [-0.26, 4.88, 45.68], [-3.4, 4.88, 45.68], [-0.26, 2.17, 45.27], [-3.4, 2.16, 45.26], [-5.5, 3.62, 44.51], [-1.82, 0.81, 44.2], [-3.67, 3.7, 44.16], [-0.0, 3.7, 44.16], [-5.52, 1.21, 44.12], [-1.83, 3.78, 43.81], [-7.09, 5.22, 43.04], [-3.93, 5.25, 43.05], [-7.09, 2.53, 42.66], [-3.93, 2.56, 42.64], [-1.83, 1.08, 41.89], [-5.52, 3.9, 41.58], [-3.67, 1.01, 41.54], [-0.0, 1.01, 41.54], [-1.82, 3.5, 41.5], [-5.5, 0.94, 41.18], [-0.24, 4.87, 40.42], [-3.41, 4.84, 40.43], [-0.25, 2.18, 40.03], [-3.4, 2.15, 40.02], [-5.5, 3.62, 39.26], [-1.82, 0.81, 38.95], [-3.67, 3.7, 38.91], [-0.0, 3.7, 38.91], [-5.52, 1.21, 38.87], [-1.83, 3.78, 38.56], [-7.09, 5.22, 37.79], [-3.93, 5.25, 37.81], [-7.09, 2.53, 37.41], [-3.93, 2.56, 37.39], [-1.83, 1.08, 36.64], [-5.52, 3.9, 36.33], [-3.67, 1.01, 36.29], [-0.0, 1.01, 36.29], [-1.82, 3.5, 36.25], [-5.5, 0.94, 35.93], [-0.24, 4.87, 35.17], [-3.41, 4.84, 35.18], [-0.25, 2.18, 34.78], [-3.4, 2.15, 34.77], [-5.5, 3.62, 34.02], [-1.82, 0.81, 33.7], [-3.67, 3.7, 33.66], [-0.0, 3.7, 33.66], [-5.52, 1.21, 33.62], [-1.83, 3.78, 33.31], [-7.07, 5.23, 32.55], [-3.93, 5.23, 32.56], [-7.08, 2.52, 32.13], [-3.92, 2.52, 32.13], [-1.83, 1.1, 31.39], [-5.5, 3.87, 31.1], [-3.67, 0.99, 31.01], [-7.33, 0.99, 31.01], [-1.84, 3.42, 31.06], [-5.5, 0.87, 30.62], [-0.25, 4.75, 30.06], [-3.42, 4.75, 30.07], [-0.23, 2.06, 29.4], [-3.44, 2.06, 29.4], [-5.5, 3.43, 28.7], [-1.83, 1.0, 28.0], [-3.62, 3.79, 28.56], [-0.05, 3.79, 28.56], [-5.5, 1.08, 28.19], [-1.83, 3.51, 28.07], [-7.21, 5.09, 27.39], [-3.79, 5.09, 27.39]], "relaxed_positions_A": [[-1.83, 1.68, 7.21], [-3.66, 3.15, 7.65], [-1.83, 0.52, 7.57], [-1.83, 4.72, 7.97], [-3.67, 2.97, 10.05], [-1.83, 4.52, 10.47], [-3.67, 1.83, 10.51], [-7.33, 0.7, 10.97], [-1.83, 4.2, 12.93], [-3.67, 0.38, 13.42], [-1.83, 3.07, 13.42], [-1.83, 1.94, 13.9], [-3.67, 0.07, 15.85], [-1.83, 1.63, 16.34], [-3.67, 4.32, 16.34], [0.0, 3.19, 16.82], [-1.83, 1.32, 18.77], [-3.67, 2.88, 19.26], [-1.83, 0.19, 19.26], [-1.83, 4.44, 19.74], [-3.66, 2.56, 21.69], [-1.83, 4.12, 22.2], [-3.67, 1.44, 22.19], [-7.33, 0.31, 22.68], [-1.83, 3.8, 24.66], [-3.69, 5.4, 25.13], [-1.83, 2.68, 25.16], [-1.83, 1.56, 25.67], [-5.5, 1.68, 7.21], [-7.33, 3.15, 7.65], [-5.5, 0.52, 7.57], [-5.5, 4.72, 7.97], [-0.0, 2.97, 10.05], [-5.5, 4.52, 10.47], [-7.33, 1.83, 10.51], [-3.67, 0.7, 10.97], [-5.5, 4.2, 12.93], [0.0, 0.38, 13.42], [-5.5, 3.07, 13.42], [-5.5, 1.94, 13.9], [-7.33, 0.07, 15.85], [-5.5, 1.63, 16.34], [0.0, 4.32, 16.34], [-3.67, 3.19, 16.82], [-5.5, 1.32, 18.77], [0.0, 2.88, 19.26], [-5.5, 0.19, 19.26], [-5.5, 4.44, 19.74], [-0.0, 2.56, 21.69], [-5.5, 4.12, 22.19], [-7.33, 1.44, 22.19], [-3.67, 0.31, 22.68], [-5.5, 3.82, 24.62], [-7.32, 5.4, 25.13], [-5.5, 2.73, 25.18], [-5.5, 1.64, 25.75], [-0.09, 2.12, 50.31], [-3.57, 2.13, 50.31], [-5.5, 3.92, 49.8], [-1.83, 0.91, 49.47], [-3.73, 3.5, 49.24], [-7.27, 3.5, 49.24], [-5.5, 0.95, 49.73], [-1.83, 3.94, 49.16], [-7.09, 5.25, 48.3], [-3.91, 5.24, 48.3], [-7.07, 2.6, 47.68], [-3.93, 2.6, 47.68], [-1.83, 1.11, 47.12], [-5.5, 3.94, 46.69], [-3.67, 0.99, 46.73], [-7.33, 0.99, 46.74], [-1.83, 3.51, 46.68], [-5.5, 0.88, 46.34], [-0.26, 4.84, 45.6], [-3.4, 4.84, 45.6], [-0.26, 2.13, 45.19], [-3.4, 2.12, 45.18], [-5.5, 3.58, 44.43], [-1.82, 0.77, 44.12], [-3.67, 3.66, 44.08], [0.0, 3.66, 44.08], [-5.51, 1.17, 44.04], [-1.83, 3.74, 43.73], [-7.09, 5.18, 42.96], [-3.93, 5.21, 42.98], [-7.09, 2.49, 42.58], [-3.93, 2.52, 42.56], [-1.83, 1.04, 41.81], [-5.51, 3.86, 41.5], [-3.67, 0.97, 41.46], [0.0, 0.97, 41.46], [-1.82, 3.46, 41.42], [-5.5, 0.9, 41.1], [-0.24, 4.83, 40.34], [-3.4, 4.8, 40.35], [-0.24, 2.14, 39.95], [-3.4, 2.11, 39.94], [-5.5, 3.58, 39.19], [-1.82, 0.77, 38.87], [-3.67, 3.66, 38.83], [0.0, 3.66, 38.83], [-5.51, 1.17, 38.79], [-1.83, 3.74, 38.48], [-7.09, 5.18, 37.71], [-3.93, 5.21, 37.73], [-7.09, 2.49, 37.33], [-3.93, 2.52, 37.31], [-1.83, 1.04, 36.56], [-5.51, 3.86, 36.25], [-3.67, 0.97, 36.21], [0.0, 0.97, 36.21], [-1.82, 3.46, 36.17], [-5.5, 0.9, 35.86], [-0.24, 4.83, 35.09], [-3.4, 4.8, 35.11], [-0.24, 2.14, 34.7], [-3.4, 2.11, 34.69], [-5.5, 3.58, 33.94], [-1.82, 0.77, 33.63], [-3.67, 3.66, 33.59], [0.0, 3.66, 33.59], [-5.51, 1.17, 33.55], [-1.83, 3.74, 33.23], [-7.07, 5.2, 32.5], [-3.93, 5.21, 32.51], [-7.08, 2.5, 32.06], [-3.93, 2.5, 32.06], [-1.83, 1.03, 31.32], [-5.5, 3.88, 31.06], [-3.67, 0.98, 30.96], [-7.33, 0.98, 30.95], [-1.84, 3.35, 30.96], [-5.5, 0.86, 30.6], [-0.23, 4.7, 30.02], [-3.44, 4.69, 30.03], [-0.21, 2.01, 29.39], [-3.46, 2.01, 29.4], [-5.5, 3.52, 28.65], [-1.84, 0.95, 28.06], [-3.64, 3.8, 28.52], [-0.03, 3.8, 28.52], [-5.5, 1.11, 28.23], [-1.84, 3.6, 28.17], [-7.22, 5.14, 27.39], [-3.78, 5.15, 27.39]], "largest_force_eV_per_A": 0.043}, "run_times": ["structure search with the learned potential PET-MAD and D3 (146 atoms): 485 s on 16 vCPUs (AMD EPYC).", "r²SCAN+rVV10 potentials and edges of a bulk crystal in our DFT code, 2 runs (4 to 20 atoms): 5 to 11 s each on 16 vCPUs (AMD EPYC).", "HSE06 band edges of a bulk crystal in our DFT code, 2 runs (4 to 20 atoms): 8 to 27 s each on 16 vCPUs (AMD EPYC, Intel Xeon).", "r²SCAN+rVV10 relaxation of a slab in our DFT code, 3 runs (56 to 146 atoms): 40 to 693 s each on 16 vCPUs (AMD EPYC).", "r²SCAN+rVV10 single point of a slab in our DFT code, 3 runs (56 to 146 atoms): 13 to 583 s each on 16 vCPUs (AMD EPYC)."]}